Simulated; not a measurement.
{"series": "Ordered monolayers: R–COOH → RCOO* + ½ H₂; bare Cu(111); 3.64 molecules per nm²", "what_changes": "the tail", "about": "These values are gathered from the members' own records, and the series may have further members that aren't given here. A pair of members is compared in the methods that have both. The methods disagree on it if two put it in opposite orders, each by more than any stated margin, and it's otherwise too close to tell if one is within that margin. Signs are counted likewise. A percentage is null where the mean size is within the margin. Agreement between methods doesn't show that they're right.", "quantities": [{"quantity": "the energy of the equation, per molecule, in eV", "methods_and_checks": ["Plane-wave PAW DFT in VASP 6.6.1, at 0 K with no vibrations. rev-vdW-DF2 relaxed the structures, and r²SCAN+rVV10, optB88-vdW and BEEF-vdW are single points on those. These calculations missed our marks against measured monolayers, as their changes of work function are off by 69 to 87%, mostly too negative, and their energies are unchecked. A second, harder search of 55 random layers found a packing over 0.1 eV lower for 3 of them, by up to 0.3 eV (16%). It moved their changes of work function, which depend strongly on the packing, by about 0.14 eV (12%) on average, and by up to 1.6 eV."], "members": [{"member": "R = ethyl", "rev-vdW-DF2": -0.7, "r²SCAN+rVV10": -0.91, "optB88-vdW": -0.85, "BEEF-vdW": -0.46}, {"member": "R = butyl", "rev-vdW-DF2": -0.88, "r²SCAN+rVV10": -1.1, "optB88-vdW": -1.11, "BEEF-vdW": -0.61}, {"member": "R = 1H,1H,2H,2H-perfluorohexyl", "rev-vdW-DF2": -0.99, "r²SCAN+rVV10": -1.33, "optB88-vdW": -1.36, "BEEF-vdW": -0.89}, {"member": "R = pentafluorophenyl", "rev-vdW-DF2": -1.04, "r²SCAN+rVV10": -1.36, "optB88-vdW": -1.31, "BEEF-vdW": -0.81}, {"member": "R = phenyl", "rev-vdW-DF2": -0.88, "r²SCAN+rVV10": -1.12, "optB88-vdW": -1.09, "BEEF-vdW": -0.67}, {"member": "R = benzyl", "rev-vdW-DF2": -0.97, "r²SCAN+rVV10": -1.24, "optB88-vdW": -1.23, "BEEF-vdW": -0.57}, {"member": "R = octyl", "rev-vdW-DF2": -1.2, "r²SCAN+rVV10": -1.41, "optB88-vdW": -1.56, "BEEF-vdW": -0.93}, {"member": "R = 1H,1H,2H,2H-perfluorodecyl", "rev-vdW-DF2": -1.23, "r²SCAN+rVV10": -1.67, "optB88-vdW": -1.84, "BEEF-vdW": -1.27}, {"member": "R = 11-aminoundecyl", "rev-vdW-DF2": -1.54, "r²SCAN+rVV10": -1.77, "optB88-vdW": -2.01, "BEEF-vdW": -1.23}, {"member": "R = undec-10-enyl", "rev-vdW-DF2": -1.42, "r²SCAN+rVV10": -1.65, "optB88-vdW": -1.86, "BEEF-vdW": -1.12}, {"member": "R = undecyl", "rev-vdW-DF2": -1.43, "r²SCAN+rVV10": -1.64, "optB88-vdW": -1.88, "BEEF-vdW": -1.15}, {"member": "R = 12,12,12-trifluorododecyl", "rev-vdW-DF2": -1.52, "r²SCAN+rVV10": -1.77, "optB88-vdW": -2.03, "BEEF-vdW": -1.22}, {"member": "R = biphenyl-4-yl", "rev-vdW-DF2": -1.18, "r²SCAN+rVV10": -1.44, "optB88-vdW": -1.54, "BEEF-vdW": -0.84}, {"member": "R = dodecyl", "rev-vdW-DF2": -1.52, "r²SCAN+rVV10": -1.74, "optB88-vdW": -2.01, "BEEF-vdW": -1.22}, {"member": "R = octadecyl", "rev-vdW-DF2": -2.01, "r²SCAN+rVV10": -2.29, "optB88-vdW": -2.73, "BEEF-vdW": -1.44}], "agreement": {"margin": 0.1, "all methods": {"on_each_member's_sign": {"agree": 15, "disagree": 0}, "on_each_pair's_order": {"agree": 78, "disagree": 2, "too_close_to_tell": 25}}, "r²SCAN+rVV10 against rev-vdW-DF2": {"on_each_member's_sign": {"agree": 15, "disagree": 0}, "on_each_pair's_order": {"agree": 80, "disagree": 0, "too_close_to_tell": 25}, "mean_difference": -0.262, "mean_absolute_difference_as_percent_of_the_mean_size": 21.2, "mean_absolute_difference_in_changes_between_members_as_percent_of_their_mean_size": 16.5}, "optB88-vdW against rev-vdW-DF2": {"on_each_member's_sign": {"agree": 15, "disagree": 0}, "on_each_pair's_order": {"agree": 86, "disagree": 0, "too_close_to_tell": 19}, "mean_difference": -0.393, "mean_absolute_difference_as_percent_of_the_mean_size": 31.9, "mean_absolute_difference_in_changes_between_members_as_percent_of_their_mean_size": 46.3}, "BEEF-vdW against rev-vdW-DF2": {"on_each_member's_sign": {"agree": 15, "disagree": 0}, "on_each_pair's_order": {"agree": 79, "disagree": 2, "too_close_to_tell": 24}, "mean_difference": 0.272, "mean_absolute_difference_as_percent_of_the_mean_size": 22.5, "mean_absolute_difference_in_changes_between_members_as_percent_of_their_mean_size": 35.4}}}, {"quantity": "the change of work function, in eV", "methods_and_checks": ["Plane-wave PAW DFT in VASP 6.6.1, at 0 K with no vibrations. rev-vdW-DF2 relaxed the structures, and r²SCAN+rVV10, optB88-vdW and BEEF-vdW are single points on those. These calculations missed our marks against measured monolayers, as their changes of work function are off by 69 to 87%, mostly too negative, and their energies are unchecked. A second, harder search of 55 random layers found a packing over 0.1 eV lower for 3 of them, by up to 0.3 eV (16%). It moved their changes of work function, which depend strongly on the packing, by about 0.14 eV (12%) on average, and by up to 1.6 eV."], "members": [{"member": "R = ethyl", "rev-vdW-DF2": -1.01, "r²SCAN+rVV10": -1.06, "optB88-vdW": -0.95, "BEEF-vdW": -0.84}, {"member": "R = butyl", "rev-vdW-DF2": -0.92, "r²SCAN+rVV10": -0.98, "optB88-vdW": -0.87, "BEEF-vdW": -0.77}, {"member": "R = 1H,1H,2H,2H-perfluorohexyl", "rev-vdW-DF2": 1.06, "r²SCAN+rVV10": 1.02, "optB88-vdW": 1.12, "BEEF-vdW": 1.25}, {"member": "R = pentafluorophenyl", "rev-vdW-DF2": 0.24, "r²SCAN+rVV10": 0.16, "optB88-vdW": 0.28, "BEEF-vdW": 0.42}, {"member": "R = phenyl", "rev-vdW-DF2": -1.09, "r²SCAN+rVV10": -1.16, "optB88-vdW": -1.04, "BEEF-vdW": -0.93}, {"member": "R = benzyl", "rev-vdW-DF2": -0.65, "r²SCAN+rVV10": -0.69, "optB88-vdW": -0.61, "BEEF-vdW": -0.49}, {"member": "R = octyl", "rev-vdW-DF2": -0.96, "r²SCAN+rVV10": -1.02, "optB88-vdW": -0.9, "BEEF-vdW": -0.81}, {"member": "R = 1H,1H,2H,2H-perfluorodecyl", "rev-vdW-DF2": 1.13, "r²SCAN+rVV10": 1.09, "optB88-vdW": 1.2, "BEEF-vdW": 1.32}, {"member": "R = 11-aminoundecyl", "rev-vdW-DF2": -1.55, "r²SCAN+rVV10": -1.6, "optB88-vdW": -1.49, "BEEF-vdW": -1.37}, {"member": "R = undec-10-enyl", "rev-vdW-DF2": -0.67, "r²SCAN+rVV10": -0.72, "optB88-vdW": -0.65, "BEEF-vdW": -0.53}, {"member": "R = undecyl", "rev-vdW-DF2": -0.86, "r²SCAN+rVV10": -0.92, "optB88-vdW": -0.81, "BEEF-vdW": -0.71}, {"member": "R = 12,12,12-trifluorododecyl", "rev-vdW-DF2": -0.17, "r²SCAN+rVV10": -0.22, "optB88-vdW": -0.14, "BEEF-vdW": -0.01}, {"member": "R = biphenyl-4-yl", "rev-vdW-DF2": -1.21, "r²SCAN+rVV10": -1.28, "optB88-vdW": -1.17, "BEEF-vdW": -1.07}, {"member": "R = dodecyl", "rev-vdW-DF2": -0.95, "r²SCAN+rVV10": -0.99, "optB88-vdW": -0.9, "BEEF-vdW": -0.79}, {"member": "R = octadecyl", "rev-vdW-DF2": -0.91, "r²SCAN+rVV10": -0.96, "optB88-vdW": -0.81, "BEEF-vdW": -0.75}], "agreement": {"margin": 0.3, "all methods": {"on_each_member's_sign": {"agree": 13, "disagree": 0, "too_close_to_tell": 2}, "on_each_pair's_order": {"agree": 64, "disagree": 0, "too_close_to_tell": 41}}, "r²SCAN+rVV10 against rev-vdW-DF2": {"on_each_member's_sign": {"agree": 13, "disagree": 0, "too_close_to_tell": 2}, "on_each_pair's_order": {"agree": 67, "disagree": 0, "too_close_to_tell": 38}, "mean_difference": -0.054, "mean_absolute_difference_as_percent_of_the_mean_size": 6.1, "mean_absolute_difference_in_changes_between_members_as_percent_of_their_mean_size": 1.7}, "optB88-vdW against rev-vdW-DF2": {"on_each_member's_sign": {"agree": 13, "disagree": 0, "too_close_to_tell": 2}, "on_each_pair's_order": {"agree": 65, "disagree": 0, "too_close_to_tell": 40}, "mean_difference": 0.052, "mean_absolute_difference_as_percent_of_the_mean_size": 5.8, "mean_absolute_difference_in_changes_between_members_as_percent_of_their_mean_size": 2.4}, "BEEF-vdW against rev-vdW-DF2": {"on_each_member's_sign": {"agree": 13, "disagree": 0, "too_close_to_tell": 2}, "on_each_pair's_order": {"agree": 66, "disagree": 0, "too_close_to_tell": 39}, "mean_difference": 0.163, "mean_absolute_difference_as_percent_of_the_mean_size": 18.2, "mean_absolute_difference_in_changes_between_members_as_percent_of_their_mean_size": 2.2}}}]}